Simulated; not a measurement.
{"material": "Pnma NiGe(101) on Pm-3m LaAlO₃(110)", "family": "metals on semiconductors and insulators", "design": {"substrate": "LaAlO3 Pm-3m", "film": "NiGe", "fit": 1}, "method": "One abrupt interface between two stoichiometric slabs in vacuum, at 0 K, with the film strained to the substrate. Indices are on the axes of each space group's standard setting. Each crystal was relaxed beforehand in r²SCAN+rVV10 in VASP. The learned potential PET-MAD ranked its faces and endings, and with D3 chose the arrangement, and but for magnetic metals and some other magnets set the film's thinning and inner displacements and each slab's far face, which DFT holds as they are. r²SCAN+rVV10 in our DFT code (PAW, 480 eV, dipole correction) relaxed up to 6 Å on each side of the interface, and the same atoms of each slab alone, for up to three pairs of endings. The values are those of the pair with the highest work of separation less the cost of its two cuts, which is the potential's less what the bare slabs gain in DFT. Band edges are those of the unstrained bulk crystals in HSE06, plus any spin–orbit shift from r²SCAN in VASP, lined up by the atoms' potentials in each slab's middle, and followed to the interface along any field there.", "check_against_measurements": {"summary": "The barriers were compared with published measurements on 249 pairs, whatever face was measured and with a pair's two barriers related by its measured gap, and were 0.45 eV off for electrons and 0.53 for holes (root mean square), with the largest misses on wide gaps. Their differences between two substrates under one metal beat predicting none, though for electrons only narrowly without the gaps of over 5 eV, but those between two metals on one substrate didn't: they were 0.44 eV off against 0.38, though 70% of those measured at 0.2 eV or more had the right sign. The works were compared with those of 62 pairs, mostly from liquid drops on ceramics or glass and then raised by 28% (the median by which the solid metals' calculated surface energies exceed their liquids' measured surface tensions), and were 0.76 J/m² too high on average, most of all on nitrides, SiC and diamond, and their differences were worse than predicting none (1.04 against 0.54 J/m²). The dipole is unchecked. Where two metals' barriers were calculated to differ by 0.65 eV or more, the measured difference was typically a third of that, so a ranking of metals is the calculation's, and may not hold in real contacts. The 25 electron barriers that were calculated at 0.6 eV or less, with 1.5 eV or more for holes, were 0.5 eV too low on average. About a fifth of the library was added after this comparison: most of its magnets, ordered alloys and semimetals, every crystal of over 24 atoms, and those with Pr, Nd or a noble gas. Eleven electron barriers with those metals, seven of them Cr's, were then 0.77 eV off, or 0.43 without Cr on BN, which was 2.2 eV too low. Three more were stopped unfinished.", "properties": {"electron barrier": {"bar": "missed, with an error in a change of substrate of 0.63 eV, against a bar of 0.40 and 1.31 for predicting no change", "least_change_taken_as_resolved": "0.65 eV"}, "hole barrier": {"bar": "missed, with an error in a change of substrate of 0.80 eV, against a bar of 0.40 and 1.71 for predicting no change", "least_change_taken_as_resolved": "0.8 eV"}}, "failed": {"a barrier's change between two metals on one substrate": "an error of 0.44 eV, against a bar of 0.40 and 0.38 for predicting no change", "work of separation": "an error in a change of 1.04 J/m², against a bar of 0.45 and 0.54 for predicting no change"}}, "known_limit": "Against measurements of liquid metals on crystals with a gap, this method's works of separation did worse than predicting no change. They are those of ideal, clean faces, and can be many times the measured ones, above all on diamond, SiC and nitrides.", "warnings": ["Nothing tests how far the two crystals would react in time, or whether this interface could be grown. Other faces, endings or oxygen contents can give very different values."], "caution": "Some of these results are doubtful; see the notes after them.", "substrate": {"formula": "LaAlO3", "space_group": "Pm-3m", "lattice_lengths_A": [3.775, 3.775, 3.775], "face": "(110)", "cells_in_the_ending": 1, "outer_planes_before_relaxing": "O, LaAlO at 1.3 Å, O₂ at 2.7 Å (the cut goes through a plane of O₂, and leaves it partly filled, with O)", "on_the_relaxed_bare_face": "each element's outermost atom lies at a depth of 0.0 Å for O, 0.9 Å for La and 1.1 Å for Al", "hse06_gap_eV": 4.87, "r2scan_rvv10_gap_without_spin_orbit_coupling_eV": 4.0, "spin_orbit_coupling_included": true, "bare_ionisation_energy_eV": 7.39, "bare_electron_affinity_eV": 2.53}, "film": {"formula": "NiGe", "space_group": "Pnma", "lattice_lengths_A": [5.315, 3.426, 5.777], "face": "(101)", "cells_in_the_ending": 1, "outer_planes_before_relaxing": "Ni₂Ge, Ge at 0.8 Å, Ge at 1.6 Å, Ni₂Ge at 2.4 Å", "on_the_relaxed_bare_face": "each element's outermost atom lies at a depth of 0.0 Å for Ge and 0.2 Å for Ni", "note": "The lattice lengths are the unstrained crystal's, and the bare levels the strained film's.", "bare_work_function_eV": 4.65}, "fit": "3 cells of NiGe(101) on 4 of LaAlO₃(110), with [10-1] along [001], in 80.6 Å² and 212 atoms; the film is strained by +3.9% and −3.8% in the plane and −0.6% along its normal", "values": {"electron_barrier_eV": 1.6, "hole_barrier_eV": 3.26, "work_of_separation_J_per_m2": 1.32, "shortest_distance_across_A": 1.9, "interface_dipole_eV": 0.52}, "standard_errors": {"work_of_separation_J_per_m2": 0.13, "electron_barrier_eV": 0.21, "hole_barrier_eV": 0.21, "interface_dipole_eV": 0.37, "shortest_distance_across_A": 0.03}, "definitions": {"electron_barrier_eV": "The substrate's conduction edge less the Fermi level.", "hole_barrier_eV": "The Fermi level less the substrate's valence edge.", "work_of_separation_J_per_m2": "The energy to part the interface into two relaxed slabs, with the film still strained.", "shortest_distance_across_A": "The shortest distance between an atom of the substrate and one of the film.", "interface_dipole_eV": "How far joining raises the film's levels against the substrate's, from where a common vacuum level puts them.", "standard_errors": "Rough allowances for tied endings, a field in a slab, charge in r²SCAN's bands or a semimetal's gap on the k-mesh. They aren't statistical, and leave out the method's own error."}, "search": ["the learned potential PET-MAD, with D3's dispersion, relaxed 30 placings of 2 pairs of endings, and has a work of separation of 1.45 J/m² for this one", "LaAlO₃ ends, before relaxing and in one cell of its face, in O, LaAlO at 1.3 Å, O₂ at 2.7 Å (the cut goes through a plane of O₂, and leaves it partly filled, with O)", "NiGe ends, before relaxing and in one cell of its face, in Ni₂Ge, Ge at 0.8 Å, Ge at 1.6 Å, Ni₂Ge at 2.4 Å"], "other_endings": ["in the same DFT with NiGe ending in Ge, Ni₂Ge at 0.8 Å, Ni₂Ge at 2.3 Å, which ranks 0.06 J/m² behind: electron barrier 1.18 eV, hole barrier 3.69 eV, dipole +1.26 eV and work of separation 1.07 J/m², with a bare work function of 4.97 eV for NiGe and Ge–O nearest across (its joined cell's furthest atom, of Ge, moved 0.70 Å)", "another pair of endings ties with the first, in this ranking or in the potential's alone, so its values could have come first"], "bonding": "shortest distance across 1.90 Å (Ni–O, the film's atom first); contacts within 1.17 times their covalent radii and 0.7 Å of both atoms' shortest: Ni–O 5.0 per nm² at 1.90–1.96 Å, Ge–La 5.0 per nm² at 3.15–3.65 Å, Ni–La 3.7 per nm² at 3.59–3.80 Å", "structure": {"cell_A": [[7.55, 0.0, 0.0], [0.0, 10.677, 0.0], [0.0, 0.0, 43.2]], "symbols": "O La Al O O O La Al O O O La Al O O O La Al O O O La Al O O O La Al O O O La Al O O O La Al O O O La Al O O O La Al O O O La Al O O O La Al O O O La Al O O O La Al O O O La Al O O O La Al O O O La Al O O O La Al O O O La Al O O O La Al O O O La Al O O O La Al O O O La Al O O O La Al O O O La Al O O O La Al O O O La Al O O O La Al O O Ni Ni Ge Ge Ge Ge Ni Ni Ni Ni Ge Ge Ge Ge Ni Ni Ni Ni Ge Ge Ge Ge Ni Ni Ni Ni Ge Ge Ge Ge Ni Ni Ni Ni Ge Ge Ge Ge Ni Ni Ni Ni Ge Ge Ge Ge Ni Ni Ni Ni Ge Ge Ge Ge Ni Ni Ni Ni Ge Ge Ge Ge Ni Ni Ni Ni Ge Ge Ge Ge Ni Ni", "substrate_atoms": 140, "positions_from_the_learned_potential_A": [[1.89, 4.32, 6.63], [0.0, 5.28, 7.6], [1.89, 2.82, 7.71], [0.0, 2.53, 7.53], [1.89, 1.28, 8.84], [1.89, 3.9, 9.16], [7.55, 2.65, 10.34], [1.89, 5.34, 10.32], [0.0, 5.36, 10.32], [1.89, 4.06, 11.73], [1.89, 1.38, 11.61], [0.0, 0.0, 12.99], [1.89, 2.67, 12.99], [0.0, 2.67, 12.99], [1.89, 1.33, 14.33], [1.89, 4.0, 14.33], [0.0, 2.67, 15.66], [1.89, 0.0, 15.66], [0.0, 0.0, 15.66], [1.89, 4.0, 17.0], [1.89, 1.33, 17.0], [0.0, 0.0, 18.33], [1.89, 2.67, 18.33], [0.0, 2.67, 18.33], [1.9, 1.37, 19.72], [1.88, 4.04, 19.63], [0.02, 2.66, 20.97], [1.88, 10.67, 21.01], [0.0, 0.03, 21.01], [1.88, 3.91, 22.21], [1.91, 1.23, 22.49], [0.06, 0.02, 23.77], [1.89, 2.75, 23.65], [0.01, 2.56, 23.6], [1.87, 4.29, 24.71], [1.89, 9.66, 6.63], [0.0, 10.61, 7.6], [1.89, 8.16, 7.71], [0.0, 7.87, 7.53], [1.89, 6.62, 8.84], [1.89, 9.23, 9.16], [7.55, 7.99, 10.34], [1.89, 0.0, 10.32], [0.0, 0.02, 10.32], [1.89, 9.4, 11.73], [1.89, 6.72, 11.61], [0.0, 5.34, 12.99], [1.89, 8.01, 12.99], [0.0, 8.01, 12.99], [1.89, 6.67, 14.33], [1.89, 9.34, 14.33], [0.0, 8.01, 15.66], [1.89, 5.34, 15.66], [0.0, 5.34, 15.66], [1.89, 9.34, 17.0], [1.89, 6.67, 17.0], [0.0, 5.34, 18.33], [1.89, 8.01, 18.33], [0.0, 8.01, 18.33], [1.89, 6.71, 19.72], [1.88, 9.38, 19.63], [7.54, 8.01, 20.97], [1.88, 5.33, 21.01], [0.0, 5.37, 21.02], [1.86, 9.25, 22.21], [1.91, 6.56, 22.51], [7.51, 5.28, 23.75], [1.87, 8.07, 23.57], [7.54, 7.85, 23.69], [1.84, 9.42, 24.78], [5.66, 4.32, 6.63], [3.78, 5.28, 7.6], [5.66, 2.82, 7.71], [3.78, 2.53, 7.53], [5.66, 1.28, 8.84], [5.66, 3.9, 9.16], [3.77, 2.65, 10.34], [5.66, 5.34, 10.32], [3.78, 5.36, 10.32], [5.66, 4.06, 11.73], [5.66, 1.38, 11.61], [3.77, 0.0, 12.99], [5.66, 2.67, 12.99], [3.77, 2.67, 12.99], [5.66, 1.33, 14.33], [5.66, 4.0, 14.33], [3.77, 2.67, 15.66], [5.66, 0.0, 15.66], [3.77, 0.0, 15.66], [5.66, 4.0, 17.0], [5.66, 1.33, 17.0], [3.77, 0.0, 18.33], [5.66, 2.67, 18.33], [3.77, 2.67, 18.33], [5.66, 1.39, 19.74], [5.67, 4.06, 19.61], [3.75, 2.65, 20.97], [5.67, 10.67, 21.02], [3.78, 10.67, 21.02], [5.67, 3.91, 22.18], [5.65, 1.19, 22.52], [3.73, 10.64, 23.74], [5.66, 2.72, 23.53], [3.77, 2.62, 23.58], [5.69, 4.03, 24.75], [5.66, 9.66, 6.63], [3.78, 10.61, 7.6], [5.66, 8.16, 7.71], [3.78, 7.87, 7.53], [5.66, 6.62, 8.84], [5.66, 9.23, 9.16], [3.77, 7.99, 10.34], [5.66, 0.0, 10.32], [3.78, 0.02, 10.32], [5.66, 9.4, 11.73], [5.66, 6.72, 11.61], [3.77, 5.34, 12.99], [5.66, 8.01, 12.99], [3.77, 8.01, 12.99], [5.66, 6.67, 14.33], [5.66, 9.34, 14.33], [3.77, 8.01, 15.66], [5.66, 5.34, 15.66], [3.77, 5.34, 15.66], [5.66, 9.34, 17.0], [5.66, 6.67, 17.0], [3.77, 5.34, 18.33], [5.66, 8.01, 18.33], [3.77, 8.01, 18.33], [5.66, 6.73, 19.73], [5.67, 9.4, 19.61], [3.78, 8.01, 20.98], [5.67, 5.33, 20.99], [3.77, 5.35, 21.01], [5.68, 9.2, 22.17], [5.64, 6.55, 22.52], [3.79, 5.26, 23.62], [5.68, 8.11, 23.62], [3.79, 7.94, 23.66], [5.71, 9.68, 24.66], [6.37, 3.33, 36.41], [2.55, 1.55, 36.33], [4.08, 3.33, 36.57], [1.07, 3.32, 35.81], [6.52, 1.54, 34.98], [3.54, 1.54, 34.25], [5.06, 3.32, 34.15], [1.22, 1.55, 34.09], [2.89, 3.32, 32.7], [6.59, 1.55, 32.63], [0.59, 3.32, 32.61], [5.16, 3.32, 31.84], [3.04, 1.55, 31.13], [0.05, 1.55, 30.35], [1.61, 3.31, 30.3], [5.31, 1.54, 30.27], [7.02, 3.26, 28.76], [3.17, 1.55, 28.81], [4.72, 3.31, 28.69], [1.72, 3.26, 27.95], [7.18, 1.53, 26.91], [4.2, 1.58, 26.54], [5.72, 3.45, 26.56], [1.92, 1.52, 26.4], [6.37, 6.88, 36.41], [2.55, 5.1, 36.33], [4.08, 6.89, 36.57], [1.07, 6.88, 35.81], [6.52, 5.1, 34.98], [3.54, 5.1, 34.25], [5.06, 6.88, 34.15], [1.22, 5.1, 34.09], [2.89, 6.88, 32.7], [6.59, 5.1, 32.63], [0.59, 6.88, 32.61], [5.16, 6.88, 31.84], [3.02, 5.1, 31.14], [0.06, 5.06, 30.33], [1.6, 6.88, 30.33], [5.31, 5.08, 30.28], [7.03, 6.89, 28.9], [3.11, 5.07, 28.84], [4.7, 6.89, 28.84], [1.73, 6.88, 27.95], [7.26, 5.15, 27.2], [4.19, 5.26, 26.74], [5.78, 6.88, 26.68], [1.94, 5.04, 26.45], [6.37, 10.44, 36.41], [2.55, 8.66, 36.33], [4.08, 10.44, 36.57], [1.07, 10.44, 35.81], [6.52, 8.66, 34.98], [3.54, 8.66, 34.25], [5.06, 10.44, 34.15], [1.22, 8.66, 34.09], [2.89, 10.44, 32.7], [6.59, 8.66, 32.63], [0.59, 10.44, 32.61], [5.16, 10.44, 31.84], [3.02, 8.67, 31.14], [0.06, 8.7, 30.34], [1.61, 10.46, 30.33], [5.31, 8.7, 30.27], [7.0, 10.49, 28.78], [3.11, 8.68, 28.84], [4.7, 10.46, 28.65], [1.72, 10.5, 28.0], [7.23, 8.64, 27.19], [4.2, 8.51, 26.65], [5.69, 10.34, 26.48], [1.95, 8.74, 26.52]], "relaxed_positions_A": [[1.89, 4.32, 6.63], [0.0, 5.28, 7.6], [1.89, 2.82, 7.71], [0.0, 2.53, 7.53], [1.89, 1.28, 8.84], [1.89, 3.9, 9.16], [7.55, 2.65, 10.34], [1.89, 5.34, 10.32], [0.0, 5.36, 10.32], [1.89, 4.06, 11.73], [1.89, 1.38, 11.61], [0.0, 0.0, 12.99], [1.89, 2.67, 12.99], [0.0, 2.67, 12.99], [1.89, 1.33, 14.33], [1.89, 4.0, 14.33], [0.0, 2.67, 15.66], [1.89, 0.0, 15.66], [0.0, 0.0, 15.66], [1.89, 4.0, 17.0], [1.89, 1.33, 17.0], [0.0, 0.0, 18.33], [1.89, 2.67, 18.33], [0.0, 2.67, 18.33], [1.9, 1.38, 19.72], [1.88, 4.05, 19.62], [0.02, 2.65, 20.99], [1.89, 10.67, 21.01], [0.0, 0.04, 21.01], [1.87, 3.91, 22.22], [1.91, 1.24, 22.48], [0.05, 0.01, 23.79], [1.89, 2.77, 23.65], [0.01, 2.55, 23.62], [1.87, 4.29, 24.74], [1.89, 9.66, 6.63], [0.0, 10.61, 7.6], [1.89, 8.16, 7.71], [0.0, 7.87, 7.53], [1.89, 6.62, 8.84], [1.89, 9.23, 9.16], [7.55, 7.99, 10.34], [1.89, 0.0, 10.32], [0.0, 0.02, 10.32], [1.89, 9.4, 11.73], [1.89, 6.72, 11.61], [0.0, 5.34, 12.99], [1.89, 8.01, 12.99], [0.0, 8.01, 12.99], [1.89, 6.67, 14.33], [1.89, 9.34, 14.33], [0.0, 8.01, 15.66], [1.89, 5.34, 15.66], [0.0, 5.34, 15.66], [1.89, 9.34, 17.0], [1.89, 6.67, 17.0], [0.0, 5.34, 18.33], [1.89, 8.01, 18.33], [0.0, 8.01, 18.33], [1.9, 6.72, 19.73], [1.88, 9.39, 19.62], [7.54, 8.0, 20.99], [1.88, 5.33, 21.02], [0.0, 5.39, 21.01], [1.87, 9.26, 22.21], [1.92, 6.57, 22.53], [7.52, 5.3, 23.76], [1.88, 8.09, 23.58], [7.54, 7.87, 23.66], [1.85, 9.44, 24.79], [5.66, 4.32, 6.63], [3.78, 5.28, 7.6], [5.66, 2.82, 7.71], [3.78, 2.53, 7.53], [5.66, 1.28, 8.84], [5.66, 3.9, 9.16], [3.77, 2.65, 10.34], [5.66, 5.34, 10.32], [3.78, 5.36, 10.32], [5.66, 4.06, 11.73], [5.66, 1.38, 11.61], [3.77, 0.0, 12.99], [5.66, 2.67, 12.99], [3.77, 2.67, 12.99], [5.66, 1.33, 14.33], [5.66, 4.0, 14.33], [3.77, 2.67, 15.66], [5.66, 0.0, 15.66], [3.77, 0.0, 15.66], [5.66, 4.0, 17.0], [5.66, 1.33, 17.0], [3.77, 0.0, 18.33], [5.66, 2.67, 18.33], [3.77, 2.67, 18.33], [5.66, 1.4, 19.74], [5.67, 4.08, 19.59], [3.76, 2.65, 20.99], [5.67, 10.67, 21.02], [3.78, 10.68, 21.01], [5.69, 3.9, 22.17], [5.65, 1.2, 22.53], [3.74, 10.64, 23.74], [5.67, 2.74, 23.54], [3.78, 2.64, 23.59], [5.71, 4.07, 24.74], [5.66, 9.66, 6.63], [3.78, 10.61, 7.6], [5.66, 8.16, 7.71], [3.78, 7.87, 7.53], [5.66, 6.62, 8.84], [5.66, 9.23, 9.16], [3.77, 7.99, 10.34], [5.66, 0.0, 10.32], [3.78, 0.02, 10.32], [5.66, 9.4, 11.73], [5.66, 6.72, 11.61], [3.77, 5.34, 12.99], [5.66, 8.01, 12.99], [3.77, 8.01, 12.99], [5.66, 6.67, 14.33], [5.66, 9.34, 14.33], [3.77, 8.01, 15.66], [5.66, 5.34, 15.66], [3.77, 5.34, 15.66], [5.66, 9.34, 17.0], [5.66, 6.67, 17.0], [3.77, 5.34, 18.33], [5.66, 8.01, 18.33], [3.77, 8.01, 18.33], [5.65, 6.74, 19.74], [5.67, 9.41, 19.6], [3.78, 8.0, 21.0], [5.67, 5.34, 21.0], [3.77, 5.34, 21.01], [5.68, 9.2, 22.17], [5.64, 6.56, 22.52], [3.79, 5.28, 23.69], [5.68, 8.12, 23.63], [3.78, 7.97, 23.67], [5.71, 9.69, 24.67], [6.35, 3.31, 36.48], [2.53, 1.53, 36.4], [4.06, 3.31, 36.63], [1.05, 3.31, 35.88], [6.5, 1.53, 35.05], [3.53, 1.53, 34.32], [5.05, 3.31, 34.22], [1.2, 1.53, 34.16], [2.87, 3.31, 32.76], [6.57, 1.53, 32.7], [0.57, 3.31, 32.68], [5.14, 3.31, 31.91], [3.04, 1.53, 31.22], [0.03, 1.53, 30.42], [1.6, 3.29, 30.37], [5.3, 1.52, 30.32], [6.94, 3.28, 28.85], [3.08, 1.53, 28.91], [4.64, 3.27, 28.73], [1.64, 3.27, 28.02], [7.1, 1.5, 27.09], [4.06, 1.58, 26.56], [5.64, 3.37, 26.56], [1.81, 1.52, 26.54], [6.35, 6.87, 36.48], [2.53, 5.09, 36.4], [4.06, 6.87, 36.63], [1.05, 6.87, 35.88], [6.5, 5.09, 35.05], [3.53, 5.09, 34.32], [5.05, 6.87, 34.22], [1.2, 5.09, 34.16], [2.87, 6.86, 32.76], [6.57, 5.09, 32.7], [0.57, 6.87, 32.68], [5.14, 6.87, 31.91], [3.02, 5.08, 31.22], [0.05, 5.06, 30.43], [1.61, 6.86, 30.37], [5.3, 5.07, 30.34], [6.97, 6.87, 28.99], [3.06, 5.07, 28.92], [4.65, 6.87, 28.89], [1.65, 6.87, 27.96], [7.18, 5.12, 27.27], [4.16, 5.22, 26.82], [5.73, 6.87, 26.73], [1.91, 5.03, 26.5], [6.35, 10.43, 36.48], [2.53, 8.65, 36.4], [4.06, 10.43, 36.63], [1.05, 10.43, 35.88], [6.5, 8.65, 35.05], [3.53, 8.64, 34.32], [5.05, 10.43, 34.22], [1.2, 8.65, 34.16], [2.87, 10.42, 32.76], [6.57, 8.65, 32.7], [0.57, 10.43, 32.68], [5.14, 10.43, 31.91], [3.02, 8.65, 31.21], [0.05, 8.67, 30.44], [1.6, 10.43, 30.39], [5.3, 8.67, 30.33], [6.91, 10.43, 28.88], [3.07, 8.65, 28.89], [4.62, 10.46, 28.68], [1.62, 10.46, 28.05], [7.15, 8.64, 27.26], [4.15, 8.49, 26.7], [5.59, 10.39, 26.5], [1.89, 8.71, 26.54]], "largest_force_eV_per_A": 0.029}, "notes_on_the_results": {"warnings": ["LaAlO₃'s bare levels, and so the dipole, are those of its partly filled plane, and may be far from a real surface's. So may the line-up, where the crystals hardly bond."]}, "run_times": ["structure search with the learned potential PET-MAD and D3 (212 atoms): 680 s on 16 vCPUs (AMD EPYC).", "r²SCAN+rVV10 potentials and edges of a bulk crystal in our DFT code (5 atoms): 4 s on 16 vCPUs (AMD EPYC).", "HSE06 band edges of a bulk crystal in our DFT code (5 atoms): 5 s on 16 vCPUs (AMD EPYC).", "r²SCAN+rVV10 relaxation of a slab in our DFT code, 5 runs (72 to 212 atoms): 71 to 603 s each on 16 vCPUs (AMD EPYC).", "r²SCAN+rVV10 single point of a slab in our DFT code, 2 runs (212 atoms): 359 to 401 s each on 60 vCPUs (Intel Xeon).", "r²SCAN+rVV10 single point of a slab in our DFT code, 3 runs (72 to 140 atoms): 93 to 168 s each on 16 vCPUs (AMD EPYC, Intel Xeon)."]}